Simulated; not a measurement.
{"material": "C2/m Zn₂V₂O₇(021) on Pnma Sr₂Ge(001)", "family": "junctions of semiconductors and insulators", "design": {"substrate": "Sr2Ge", "film": "Zn2V2O7", "fit": 1}, "method": "One abrupt interface between two stoichiometric slabs in vacuum, at 0 K, with the film strained to the substrate. Each crystal was relaxed beforehand in r²SCAN+rVV10 in VASP. The learned potential PET-MAD ranked its faces and endings, and with D3 chose the arrangement, and but for a ferromagnet set the film's thinning and inner displacements and each slab's far face, which DFT holds as they are. r²SCAN+rVV10 in our DFT code (PAW, 480 eV, dipole correction) relaxed up to 6 Å on each side of the interface, and the same atoms of each slab alone, for up to three pairs of endings. The values are those of the pair with the highest work of separation less what its two cuts cost in the potential. Band edges are those of the unstrained bulk crystals in HSE06, plus any spin–orbit shift from r²SCAN in VASP, lined up by the atoms' potentials in each slab's middle, and followed to the interface along any field there.", "check_against_measurements": {"summary": "The valence offsets were compared with published measurements on 103 pairs, whatever face was measured, and the conduction offsets on 40, many of them derived from measured gaps. They were 0.91 and 0.93 eV off (root mean square). Half of the valence offsets were within 0.38 eV, but 19 missed by over 1 eV, and the worst by 3.9 eV. Sorted afterwards, those with a face that is said to be made neutral by a partly filled plane, or with a warning of a field, did no better than predicting no change, and those with a gap of over 6 eV were about 1.2 eV off. The work and the dipole are unchecked. About a fifth of the library was added after this comparison: most of its magnets, ordered alloys and semimetals, every crystal of over 24 atoms, and those with Pr, Nd or a noble gas.", "properties": {"valence offset": {"bar": "missed, with a mean error in a change of 0.92 eV, against a bar of 0.35 and 1.76 for predicting no change", "least_change_taken_as_resolved": "0.95 eV"}, "conduction offset": {"bar": "missed, with a mean error in a change of 0.70 eV, against a bar of 0.35 and 1.42 for predicting no change", "least_change_taken_as_resolved": "0.95 eV"}}}, "warnings": ["Nothing tests whether the two crystals would react, or whether this interface could be grown. Other faces, endings or oxygen contents can give very different values."], "caution": "Some of these results are doubtful; see the notes after them.", "substrate": {"formula": "Sr2Ge", "space_group": "Pnma", "lattice_lengths_A": [8.11, 5.14, 9.569], "face": "(001)", "cells_in_the_ending": 1, "outer_planes_before_relaxing": "Sr, SrGe at 0.8 Å, SrGe at 2.5 Å", "hse06_gap_eV": 0.78, "spin_orbit_coupling_included": true, "bare_ionisation_energy_eV": 2.68, "bare_electron_affinity_eV": 1.89}, "film": {"formula": "Zn2V2O7", "space_group": "C2/m", "lattice_lengths_A": [6.448, 8.465, 4.968], "face": "(021)", "cells_in_the_ending": 1, "outer_planes_before_relaxing": "O, O at 1.3 Å, ZnVO at 1.7 Å, O₂ at 2.1 Å", "hse06_gap_eV": 3.45, "spin_orbit_coupling_included": true, "bare_ionisation_energy_eV": 8.88, "bare_electron_affinity_eV": 5.43}, "fit": "2 cells of Zn₂V₂O₇(021) on 2 of Sr₂Ge(001), with [11-2] along [100], in 83.4 Å² and 192 atoms; the film is strained by +4.8% and −3.8% in the plane and +0.6% along its normal", "values": {"valence_offset_eV": -3.14, "conduction_offset_eV": -0.47, "work_of_separation_J_per_m2": 1.73, "shortest_distance_across_A": 1.95, "interface_dipole_eV": 3.07, "alignment": "staggered (type II), with the lower conduction edge in Zn₂V₂O₇ and the higher valence edge in Sr₂Ge"}, "standard_errors": {"valence_offset_eV": 0.2, "conduction_offset_eV": 0.2}, "definitions": {"valence_offset_eV": "The film's valence edge less the substrate's.", "conduction_offset_eV": "The film's conduction edge less the substrate's.", "work_of_separation_J_per_m2": "The energy to part the interface into two relaxed slabs, with the film still strained.", "shortest_distance_across_A": "The shortest distance between an atom of the substrate and one of the film.", "interface_dipole_eV": "How far joining raises the film's levels against the substrate's, from where a common vacuum level puts them.", "standard_errors": "Rough allowances for tied endings, a field in a slab or charge in r²SCAN's bands. They aren't statistical, and leave out the method's own error."}, "search": ["the learned potential PET-MAD, with D3's dispersion, relaxed 32 placings, and has a work of separation of 1.86 J/m² for this one", "Sr₂Ge ends, before relaxing and in one cell of its face, in Sr, SrGe at 0.8 Å, SrGe at 2.5 Å", "Zn₂V₂O₇ ends, before relaxing and in one cell of its face, in O, O at 1.3 Å, ZnVO at 1.7 Å, O₂ at 2.1 Å"], "other_endings": [], "bonding": "shortest distance across 1.95 Å (O–Ge, the film's atom first); contacts within 1.17 times their covalent radii and 0.7 Å of both atoms' shortest: O–Ge 1.2 per nm² at 1.95 Å, O–Sr 16.8 per nm² at 2.36–2.92 Å, Zn–Ge 1.2 per nm² at 2.46 Å, Zn–Sr 2.4 per nm² at 3.03–3.19 Å", "structure": {"cell_A": [[0.0, 8.11, 0.0], [-10.28, 0.0, 0.0], [0.0, 0.0, 56.0]], "symbols": "Sr Ge Sr Sr Ge Sr Sr Ge Sr Sr Ge Sr Sr Ge Sr Sr Ge Sr Sr Ge Sr Sr Ge Sr Sr Ge Sr Sr Ge Sr Sr Ge Sr Sr Ge Sr Sr Ge Sr Sr Ge Sr Sr Ge Sr Sr Ge Sr Sr Ge Sr Sr Ge Sr Sr Ge Sr Sr Ge Sr O O Zn V O O O V Zn O O O O Zn V O O O V Zn O O O O Zn V O O O V Zn O O O O Zn V O O O V Zn O O O O Zn V O O O V Zn O O O O Zn V O O O V Zn O O O O Zn V O O O V Zn O O O O Zn V O O O V Zn O O O O Zn V O O O V Zn O O O O Zn V O O O V Zn O O O O Zn V O O O V Zn O O O O Zn V O O O V Zn O O", "substrate_atoms": 60, "positions_from_the_learned_potential_A": [[-1.28, 3.68, 6.87], [-3.86, 2.04, 7.66], [-3.86, 7.03, 7.51], [-1.29, 1.11, 9.26], [-1.29, 6.03, 9.3], [-3.86, 3.96, 10.11], [-3.86, 7.96, 11.55], [-1.29, 2.06, 12.26], [-1.29, 5.29, 12.48], [-3.86, 2.82, 13.98], [-3.86, 6.05, 14.2], [-1.29, 0.15, 14.91], [-1.29, 4.21, 16.34], [-3.86, 2.0, 17.04], [-3.86, 6.88, 17.26], [-1.29, 1.23, 18.77], [-1.29, 6.11, 18.99], [-3.86, 3.9, 19.69], [-3.86, 7.96, 21.12], [-1.29, 2.06, 21.82], [-1.29, 5.29, 22.05], [-3.86, 2.82, 23.55], [-3.86, 6.05, 23.77], [-1.26, 0.1, 24.58], [-1.31, 3.94, 25.81], [-3.81, 1.91, 26.59], [-3.78, 6.93, 26.88], [-1.19, 0.98, 28.76], [-1.15, 5.81, 28.09], [-4.03, 4.08, 28.97], [-6.42, 3.68, 6.87], [-9.0, 2.04, 7.66], [-9.0, 7.03, 7.51], [-6.43, 1.11, 9.26], [-6.43, 6.03, 9.3], [-9.0, 3.96, 10.11], [-9.0, 7.96, 11.55], [-6.43, 2.06, 12.26], [-6.43, 5.29, 12.48], [-9.0, 2.82, 13.98], [-9.0, 6.05, 14.2], [-6.43, 0.15, 14.91], [-6.43, 4.21, 16.34], [-9.0, 2.0, 17.04], [-9.0, 6.88, 17.26], [-6.43, 1.23, 18.77], [-6.43, 6.11, 18.99], [-9.0, 3.9, 19.69], [-9.0, 7.96, 21.12], [-6.43, 2.06, 21.82], [-6.43, 5.29, 22.05], [-9.0, 2.82, 23.55], [-9.0, 6.05, 23.77], [-6.35, 0.08, 24.58], [-6.54, 3.85, 26.11], [-9.18, 2.01, 26.53], [-8.9, 7.02, 26.81], [-5.98, 0.84, 29.15], [-6.47, 6.04, 28.19], [-8.93, 3.83, 29.36], [-4.09, 3.77, 49.13], [-2.94, 5.8, 47.7], [-4.27, 7.23, 47.29], [-4.25, 4.2, 47.63], [-5.53, 0.48, 47.76], [-0.58, 7.2, 47.11], [-5.38, 5.65, 47.34], [-1.34, 5.68, 47.0], [-7.12, 5.8, 46.73], [-8.22, 7.37, 46.63], [-3.13, 0.24, 46.12], [-1.53, 5.32, 45.32], [-6.87, 6.04, 44.68], [-7.86, 7.85, 44.65], [-3.28, 0.27, 44.37], [-4.58, 4.33, 44.26], [-4.42, 7.04, 44.17], [-9.26, 5.63, 43.8], [-5.43, 5.68, 43.76], [-0.87, 6.13, 43.63], [-1.97, 7.78, 43.39], [-7.05, 0.41, 42.88], [-5.72, 5.7, 42.09], [-0.58, 6.39, 41.58], [-6.86, 3.99, 41.32], [-2.22, 4.54, 41.19], [-3.59, 0.46, 41.05], [-8.45, 7.26, 40.88], [-3.01, 5.94, 40.71], [-4.39, 1.87, 40.57], [-4.88, 6.46, 40.44], [-6.03, 8.11, 40.18], [-6.02, 4.76, 39.68], [-4.69, 1.94, 38.89], [-4.68, 6.68, 38.38], [-5.83, 0.23, 38.12], [-6.32, 4.83, 37.99], [-2.56, 4.81, 37.85], [-2.27, 7.55, 37.69], [-7.12, 6.23, 37.51], [-3.35, 6.21, 37.37], [-8.99, 6.75, 37.24], [-5.0, 4.34, 36.98], [-4.99, 0.99, 36.48], [-3.65, 6.28, 35.69], [-8.65, 7.11, 35.07], [-4.73, 4.63, 34.92], [-5.18, 1.4, 34.85], [-6.32, 5.71, 34.55], [-6.44, 0.31, 34.21], [-0.87, 6.16, 34.17], [-7.28, 6.92, 34.04], [-2.57, 7.12, 34.28], [-3.86, 0.65, 33.91], [-3.61, 5.37, 33.31], [-7.62, 6.69, 32.29], [-2.37, 7.35, 31.98], [-3.81, 0.73, 31.94], [-3.68, 5.93, 31.74], [-5.16, 1.96, 31.3], [-5.28, 4.75, 31.26], [-4.77, 7.3, 31.1], [-1.45, 6.34, 30.74], [-6.49, 6.38, 30.65], [-2.64, 4.76, 30.74], [-2.32, 6.92, 29.17], [-9.23, 7.82, 49.13], [-8.08, 1.74, 47.7], [-9.41, 3.18, 47.29], [-9.39, 0.14, 47.63], [-0.39, 4.53, 47.76], [-5.72, 3.14, 47.11], [-0.24, 1.6, 47.34], [-6.48, 1.63, 47.0], [-1.98, 1.74, 46.73], [-3.08, 3.32, 46.63], [-8.27, 4.29, 46.12], [-6.67, 1.27, 45.32], [-1.73, 1.99, 44.68], [-2.72, 3.79, 44.65], [-8.42, 4.32, 44.37], [-9.72, 0.28, 44.26], [-9.56, 2.99, 44.17], [-4.12, 1.57, 43.8], [-0.29, 1.62, 43.76], [-6.01, 2.07, 43.63], [-7.11, 3.73, 43.39], [-1.91, 4.46, 42.88], [-0.58, 1.64, 42.09], [-5.72, 2.34, 41.58], [-1.72, 8.05, 41.32], [-7.36, 0.48, 41.19], [-8.73, 4.51, 41.05], [-3.31, 3.2, 40.88], [-8.15, 1.89, 40.71], [-9.53, 5.92, 40.57], [-10.02, 2.41, 40.44], [-0.89, 4.05, 40.18], [-0.88, 0.7, 39.68], [-9.83, 5.99, 38.89], [-9.82, 2.63, 38.38], [-0.69, 4.28, 38.12], [-1.18, 0.77, 37.99], [-7.7, 0.75, 37.85], [-7.41, 3.5, 37.69], [-1.98, 2.18, 37.51], [-8.49, 2.16, 37.37], [-3.85, 2.7, 37.24], [-10.14, 0.29, 36.98], [-10.13, 5.05, 36.48], [-8.8, 2.23, 35.69], [-3.63, 2.85, 35.14], [-9.81, 0.6, 34.95], [-0.12, 4.83, 34.83], [-1.46, 0.74, 34.68], [-1.12, 3.43, 34.44], [-6.04, 2.85, 34.37], [-2.3, 2.15, 34.19], [-7.96, 2.75, 33.92], [-8.91, 4.5, 34.01], [-9.19, 1.29, 33.05], [-2.45, 2.24, 32.44], [-7.77, 3.56, 31.83], [-8.85, 5.24, 32.24], [-9.43, 1.0, 31.34], [-0.18, 5.06, 31.3], [-0.06, 7.75, 30.79], [-0.14, 2.29, 30.57], [-6.21, 3.31, 31.12], [-1.32, 3.5, 31.59], [-8.01, 1.05, 30.48], [-6.48, 3.25, 29.43]], "relaxed_positions_A": [[-1.28, 3.68, 6.87], [-3.86, 2.04, 7.66], [-3.86, 7.03, 7.51], [-1.29, 1.11, 9.26], [-1.29, 6.03, 9.3], [-3.86, 3.96, 10.11], [-3.86, 7.96, 11.55], [-1.29, 2.06, 12.26], [-1.29, 5.29, 12.48], [-3.86, 2.82, 13.98], [-3.86, 6.05, 14.2], [-1.29, 0.15, 14.91], [-1.29, 4.21, 16.34], [-3.86, 2.0, 17.04], [-3.86, 6.88, 17.26], [-1.29, 1.23, 18.77], [-1.29, 6.11, 18.99], [-3.86, 3.9, 19.69], [-3.86, 7.96, 21.12], [-1.29, 2.06, 21.82], [-1.29, 5.29, 22.05], [-3.86, 2.82, 23.55], [-3.86, 6.05, 23.77], [-1.28, 0.12, 24.54], [-1.33, 3.97, 25.78], [-3.8, 1.89, 26.6], [-3.76, 6.91, 26.9], [-1.18, 0.99, 28.75], [-1.18, 5.79, 28.1], [-4.04, 4.03, 28.98], [-6.42, 3.68, 6.87], [-9.0, 2.04, 7.66], [-9.0, 7.03, 7.51], [-6.43, 1.11, 9.26], [-6.43, 6.03, 9.3], [-9.0, 3.96, 10.11], [-9.0, 7.96, 11.55], [-6.43, 2.06, 12.26], [-6.43, 5.29, 12.48], [-9.0, 2.82, 13.98], [-9.0, 6.05, 14.2], [-6.43, 0.15, 14.91], [-6.43, 4.21, 16.34], [-9.0, 2.0, 17.04], [-9.0, 6.88, 17.26], [-6.43, 1.23, 18.77], [-6.43, 6.11, 18.99], [-9.0, 3.9, 19.69], [-9.0, 7.96, 21.12], [-6.43, 2.06, 21.82], [-6.43, 5.29, 22.05], [-9.0, 2.82, 23.55], [-9.0, 6.05, 23.77], [-6.35, 0.07, 24.56], [-6.55, 3.86, 26.1], [-9.18, 2.0, 26.57], [-8.92, 7.02, 26.78], [-6.02, 0.88, 29.11], [-6.48, 6.06, 28.2], [-8.93, 3.86, 29.38], [-4.08, 3.78, 49.14], [-2.93, 5.81, 47.71], [-4.26, 7.25, 47.29], [-4.24, 4.21, 47.64], [-5.53, 0.49, 47.76], [-0.58, 7.21, 47.12], [-5.37, 5.67, 47.34], [-1.33, 5.7, 47.01], [-7.12, 5.81, 46.74], [-8.21, 7.39, 46.63], [-3.12, 0.26, 46.12], [-1.52, 5.34, 45.32], [-6.86, 6.06, 44.69], [-7.85, 7.86, 44.65], [-3.27, 0.28, 44.38], [-4.57, 4.35, 44.27], [-4.41, 7.06, 44.17], [-9.25, 5.65, 43.8], [-5.42, 5.69, 43.77], [-0.86, 6.15, 43.63], [-1.96, 7.8, 43.4], [-7.05, 0.43, 42.88], [-5.71, 5.72, 42.09], [-0.57, 6.41, 41.58], [-6.86, 4.01, 41.33], [-2.21, 4.55, 41.2], [-3.59, 0.48, 41.06], [-8.44, 7.28, 40.89], [-3.0, 5.96, 40.72], [-4.38, 1.88, 40.57], [-4.87, 6.48, 40.45], [-6.02, 8.12, 40.18], [-6.01, 4.77, 39.68], [-4.68, 1.95, 38.89], [-4.68, 6.7, 38.39], [-5.82, 0.25, 38.13], [-6.31, 4.84, 38.0], [-2.55, 4.82, 37.86], [-2.26, 7.57, 37.69], [-7.11, 6.25, 37.52], [-3.34, 6.23, 37.38], [-8.98, 6.77, 37.25], [-4.99, 4.36, 36.99], [-4.98, 1.01, 36.48], [-3.65, 6.3, 35.69], [-8.65, 7.14, 35.1], [-4.73, 4.62, 34.89], [-5.18, 1.43, 34.85], [-6.29, 5.77, 34.61], [-6.47, 0.38, 34.21], [-0.88, 6.15, 34.15], [-7.28, 6.96, 34.07], [-2.58, 7.13, 34.24], [-3.87, 0.67, 33.91], [-3.63, 5.37, 33.32], [-7.61, 6.7, 32.33], [-2.4, 7.36, 32.0], [-3.8, 0.75, 31.93], [-3.67, 5.95, 31.74], [-5.14, 1.98, 31.26], [-5.26, 4.78, 31.24], [-4.78, 7.3, 31.14], [-1.43, 6.32, 30.77], [-6.49, 6.41, 30.64], [-2.62, 4.77, 30.71], [-2.25, 6.95, 29.24], [-9.22, 7.84, 49.14], [-8.07, 1.76, 47.71], [-9.4, 3.2, 47.29], [-9.38, 0.16, 47.64], [-0.39, 4.55, 47.76], [-5.72, 3.16, 47.12], [-0.23, 1.62, 47.34], [-6.47, 1.65, 47.01], [-1.98, 1.76, 46.74], [-3.07, 3.33, 46.63], [-8.26, 4.31, 46.12], [-6.66, 1.28, 45.32], [-1.72, 2.0, 44.69], [-2.71, 3.81, 44.65], [-8.41, 4.34, 44.38], [-9.71, 0.29, 44.27], [-9.55, 3.0, 44.17], [-4.11, 1.59, 43.8], [-0.28, 1.64, 43.77], [-6.0, 2.09, 43.63], [-7.1, 3.75, 43.4], [-1.9, 4.48, 42.88], [-0.57, 1.66, 42.09], [-5.71, 2.36, 41.58], [-1.72, 8.06, 41.33], [-7.35, 0.5, 41.2], [-8.73, 4.53, 41.06], [-3.3, 3.22, 40.89], [-8.14, 1.9, 40.72], [-9.52, 5.94, 40.57], [-10.01, 2.42, 40.45], [-0.88, 4.07, 40.18], [-0.87, 0.72, 39.68], [-9.82, 6.01, 38.89], [-9.82, 2.65, 38.39], [-0.68, 4.3, 38.13], [-1.17, 0.79, 38.0], [-7.69, 0.77, 37.86], [-7.41, 3.51, 37.69], [-1.97, 2.2, 37.52], [-8.48, 2.18, 37.38], [-3.84, 2.71, 37.25], [-10.13, 0.3, 36.99], [-10.12, 5.06, 36.48], [-8.79, 2.24, 35.69], [-3.64, 2.87, 35.16], [-9.82, 0.61, 34.93], [-0.11, 4.84, 34.83], [-1.47, 0.73, 34.71], [-1.1, 3.42, 34.49], [-6.02, 2.9, 34.35], [-2.3, 2.15, 34.21], [-7.94, 2.77, 33.89], [-8.89, 4.52, 34.03], [-9.19, 1.3, 33.07], [-2.45, 2.26, 32.46], [-7.75, 3.55, 31.86], [-8.83, 5.26, 32.25], [-9.43, 0.98, 31.36], [-0.15, 5.02, 31.32], [-0.02, 7.71, 30.83], [-0.13, 2.26, 30.59], [-6.19, 3.33, 31.12], [-1.32, 3.5, 31.59], [-8.0, 1.03, 30.52], [-6.5, 3.27, 29.44]], "largest_force_eV_per_A": 0.055}, "notes_on_the_results": {"warnings": ["In r²SCAN's narrower gaps the two crystals' bands overlap, so charge that passes between them may make the offsets too small."]}, "run_times": ["structure search with the learned potential PET-MAD and D3 (192 atoms): 820 s on 16 vCPUs (AMD EPYC).", "r²SCAN+rVV10 potentials and edges of a bulk crystal in our DFT code, 2 runs (11 to 12 atoms): 6 to 7 s each on 16 vCPUs (AMD EPYC).", "HSE06 band edges of a bulk crystal in our DFT code, 2 runs (11 to 12 atoms): 8 to 15 s each on 16 vCPUs (AMD EPYC, Intel Xeon).", "r²SCAN+rVV10 relaxation of a slab in our DFT code, 3 runs (60 to 192 atoms): 44 to 469 s each on 16 vCPUs (AMD EPYC).", "r²SCAN+rVV10 single point of a slab in our DFT code, 3 runs (60 to 192 atoms): 40 to 412 s each on 16 vCPUs (AMD EPYC)."]}